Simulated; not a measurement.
{"series": "Local modes of N_O–Sc_Hf in polar orthorhombic HfO₂, by charge", "what_changes": "the charge", "about": "These values are gathered from the members' own records, and the series may have further members that aren't given here. A pair of members is compared in the methods that have both. The methods disagree on it if two put it in opposite orders, each by more than any stated margin, and it's otherwise too close to tell if one is within that margin. Signs are counted likewise. A percentage is null where the mean size is within the margin. Agreement between methods doesn't show that they're right.", "quantities": [{"quantity": "the harmonic wavenumber of the highest local vibrational mode of the defect's light atoms and their neighbours, in cm⁻¹", "methods_and_checks": ["Plane-wave PAW DFT in VASP, by finite displacements, in cells of 64 to 224 sites. Each method relaxes the defect itself, on one fixed lattice. A mode counts as local only outside the host's phonon bands, so a defect with none may still vibrate faster than one whose mode lies in a gap between them. Another method's value is for the mode that is highest in r²SCAN, though it may not be that method's own highest. It's r²SCAN's value times their ratio, which may be from a smaller cell or fewer k-points. A small v is a vacancy. For modes of heavier atoms, r²SCAN passed a check against 45 measured lines in semiconductors, with none in an oxide. It found no mode for one. Its harmonic values of the rest were 2.0% off on average and 9% at worst, and its changes between defects in one host were 8% off, with the right sign in 269 of the 270 that were over 3%. HSE06 was about 2% off, and PBEsol and RPBE 3 to 4% too low."], "members": [{"member": "0", "note": "In r²SCAN it lies 2% above the host's phonon bands, but so near them that the longest longitudinal optical waves, which the cell lacks, may reach it. The light atom with the largest share is N (46%), which is nearest to O at 1.53 Å and Hf at 2.13 Å.", "r²SCAN": 799.0, "PBEsol": 818.0, "RPBE": 784.0}, {"member": "+1", "note": "In r²SCAN it lies 20% above the host's phonon bands. The light atom with the largest share is N (54%), which is nearest to O at 1.41 Å and Sc at 2.08 Å.", "r²SCAN": 945.0, "HSE06": 1027.0, "PBEsol": 970.0, "RPBE": 928.0}, {"member": "+2", "note": "In r²SCAN it lies 19% above the host's phonon bands. The light atom with the largest share is N (65%), which is nearest to O at 1.46 Å and O at 1.47 Å.", "r²SCAN": 932.0, "HSE06": 992.0, "PBEsol": 934.0, "RPBE": 910.0}, {"member": "+3", "note": "In r²SCAN it lies 42% above the host's phonon bands. The light atom with the largest share is N (61%), which is nearest to O at 1.36 Å and O at 1.37 Å.", "r²SCAN": 1117.0, "HSE06": 1198.0, "PBEsol": 1098.0, "RPBE": 1076.0}], "agreement": {"margin": 10.0, "all methods": {"on_each_member's_sign": {"agree": 4, "disagree": 0}, "on_each_pair's_order": {"agree": 6, "disagree": 0}}, "PBEsol against r²SCAN": {"on_each_member's_sign": {"agree": 4, "disagree": 0}, "on_each_pair's_order": {"agree": 6, "disagree": 0}, "mean_difference": 6.75, "mean_absolute_difference_as_percent_of_the_mean_size": 1.7, "mean_absolute_difference_in_changes_between_members_as_percent_of_their_mean_size": 15.4}, "RPBE against r²SCAN": {"on_each_member's_sign": {"agree": 4, "disagree": 0}, "on_each_pair's_order": {"agree": 6, "disagree": 0}, "mean_difference": -23.8, "mean_absolute_difference_as_percent_of_the_mean_size": 2.5, "mean_absolute_difference_in_changes_between_members_as_percent_of_their_mean_size": 8.6}, "HSE06 against r²SCAN": {"on_each_member's_sign": {"agree": 3, "disagree": 0}, "on_each_pair's_order": {"agree": 3, "disagree": 0}, "mean_difference": 74.3, "mean_absolute_difference_as_percent_of_the_mean_size": 7.4, "mean_absolute_difference_in_changes_between_members_as_percent_of_their_mean_size": 11.9}}}]}